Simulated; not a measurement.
{"material": "A monolayer of SnSe, of SnS's type, at −2% strain along x (with y held), with 180° walls", "series": ["180° walls in a monolayer of SnSe: the strain along x (with y held) changes"], "method": "Plane-wave PAW DFT in VASP, with static nuclei and no spin or spin–orbit coupling, for a free-standing layer. The layer's type of structure is assumed, and it may never have been made in that form. Stripes of the two polarities, with two uncharged walls along the first lattice vector, are relaxed in r²SCAN+rVV10, each on its own uniform layer's lattice, at 400 eV and 8×1 k-points in the wider cell. The starts aren't shaken, so a wall may be at a minimum or at the top of its barrier to motion, and no reconstruction was searched for. The FFT grids are set by hand, so that compared runs share them, and VASP warns wherever one is under its accurate size.", "definitions": "The layer has two puckered planes, in a rectangular cell of 4 atoms. Its polar shift is the metals' along x (armchair), against the chalcogens that they face across the layer. A wall's energy is half the stripes' over the uniform layer's in the same cell, per length, and is negative if stripes are preferred. It's a lone wall's only where the stripes reach nearly the whole uniform shift. Its width is twice the uniform shift over the steepest gradient between rows, and so can't be much under their spacing.", "known_errors": ["These walls weren't checked against measurements. Their energy follows the depth of the polar well, which differs widely between the methods."], "walls that start on a row with an upper metal, in a period of 6 cells": {"energy_of_a_wall_meV_per_A": {"r²SCAN+rVV10": 27.96}, "share_of_the_uniform_shift_that_the_stripes_reach": {"r²SCAN+rVV10": 0.44}, "r²SCAN+rVV10": {"distance_between_walls_A": 12.5, "polar_shift_of_each_row_A": [0.0, 0.067, 0.117, 0.135, 0.117, 0.067, 0.0, -0.067, -0.117, -0.135, -0.117, -0.067], "polar_shift_with_no_walls_A": 0.305}}, "walls that start on a row with an upper metal, in a period of 10 cells": {"energy_of_a_wall_meV_per_A": {"r²SCAN+rVV10": 31.72}, "width_A": {"r²SCAN+rVV10": 10.3}, "share_of_the_uniform_shift_that_the_stripes_reach": {"r²SCAN+rVV10": 0.95}, "r²SCAN+rVV10": {"distance_between_walls_A": 20.9, "polar_shift_of_each_row_A": [0.0, 0.123, 0.213, 0.262, 0.283, 0.289, 0.283, 0.262, 0.213, 0.123, 0.0, -0.123, -0.213, -0.262, -0.283, -0.289, -0.283, -0.262, -0.213, -0.123], "polar_shift_with_no_walls_A": 0.305}}, "walls that start between two rows, in a period of 6 cells": {"energy_of_a_wall_meV_per_A": {"r²SCAN+rVV10": 27.96}, "share_of_the_uniform_shift_that_the_stripes_reach": {"r²SCAN+rVV10": 0.43}, "r²SCAN+rVV10": {"distance_between_walls_A": 12.5, "polar_shift_of_each_row_A": [-0.037, 0.037, 0.095, 0.132, 0.132, 0.095, 0.037, -0.037, -0.095, -0.132, -0.132, -0.095], "polar_shift_with_no_walls_A": 0.305}}, "walls that start between two rows, in a period of 10 cells": {"energy_of_a_wall_meV_per_A": {"r²SCAN+rVV10": 31.73}, "width_A": {"r²SCAN+rVV10": 9.5}, "share_of_the_uniform_shift_that_the_stripes_reach": {"r²SCAN+rVV10": 0.94}, "r²SCAN+rVV10": {"distance_between_walls_A": 20.9, "polar_shift_of_each_row_A": [-0.067, 0.067, 0.172, 0.243, 0.275, 0.288, 0.288, 0.275, 0.243, 0.172, 0.067, -0.067, -0.172, -0.243, -0.275, -0.288, -0.288, -0.275, -0.243, -0.172], "polar_shift_with_no_walls_A": 0.305}}, "lower_wall_in_the_wider_stripes": {"r²SCAN+rVV10": "too close to tell"}, "r²SCAN+rVV10_structure_of_the_wider_stripes_with_walls_on_a_row_with_an_upper_metal": {"cell_A": [[4.3917, 0.0, 0.0], [0.0, 41.7578, 0.0], [0.0, 0.0, 17.0]], "fractional_positions": {"Sn": "0.0454 0.0000 0.5836; 0.5748 0.0500 0.4159; 0.0974 0.1000 0.5845; 0.6108 0.1500 0.4148; 0.1172 0.2000 0.5858; 0.6189 0.2500 0.4142; 0.1172 0.3000 0.5858; 0.6108 0.3500 0.4148; 0.0974 0.4000 0.5845; 0.5748 0.4500 0.4159; 0.0454 0.5000 0.5836; 0.5160 0.5500 0.4159; 0.9934 0.6000 0.5845; 0.4799 0.6500 0.4148; 0.9736 0.7000 0.5858; 0.4718 0.7500 0.4142; 0.9736 0.8000 0.5858; 0.4799 0.8500 0.4148; 0.9934 0.9000 0.5845; 0.5160 0.9500 0.4159", "Se": "0.5468 0.0497 0.5733; 0.0454 0.0000 0.4262; 0.5512 0.1497 0.5722; 0.0489 0.0997 0.4272; 0.5531 0.2500 0.5716; 0.0527 0.1999 0.4284; 0.5512 0.3503 0.5722; 0.0527 0.3001 0.4284; 0.5468 0.4503 0.5733; 0.0489 0.4003 0.4272; 0.5440 0.5497 0.5733; 0.0454 0.5000 0.4262; 0.5396 0.6497 0.5722; 0.0418 0.5997 0.4272; 0.5376 0.7500 0.5716; 0.0381 0.6999 0.4284; 0.5396 0.8503 0.5722; 0.0381 0.8001 0.4284; 0.5440 0.9503 0.5733; 0.0418 0.9003 0.4272"}}, "notes_on_the_results": {"doubts": ["No result for PBEsol: The layer has no polar well, and so no wall.", "No result for LDA: The layer has no polar well, and so no wall."]}, "run_times": ["r²SCAN+rVV10 relaxation in VASP, 5 runs (4 atoms): 242 to 726 s each on 16 vCPUs (AMD EPYC, Intel Xeon).", "r²SCAN+rVV10 relaxation in VASP, 10 runs (24 to 40 atoms): 427 to 4,870 s each on 32 vCPUs (AMD EPYC, Intel Xeon).", "PBEsol relaxation in VASP, 3 runs (4 atoms): 52 to 405 s each on 8 vCPUs (AMD EPYC, Intel Xeon).", "LDA relaxation in VASP, 3 runs (4 atoms): 67 to 370 s each on 8 vCPUs (AMD EPYC, Intel Xeon)."]}